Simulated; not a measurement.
{"material": "amorphous Si₈₁Ta₁₂Ti₇ oxide", "family": "silicate, aluminate and oxynitride glasses", "design": {"Al": 0, "Mg": 0, "Sr": 0, "La": 0, "Y": 0, "Sc": 0, "Ta": 12, "Ti": 7, "nitrogen": 0}, "nominal_atomic_percent": {"Si": 26.47, "Ta": 3.92, "Ti": 2.29, "O": 67.32}, "method": "One small cell of this glass, which a learned potential quenched from the melt. r²SCAN in the DFT code relaxed the atoms without spin, in a cell whose volume the potential had set, and HSE06 was run on the result. A gap lies between a cell's highest filled and lowest empty levels at Γ, so tail and defect states count. The formation energy is from the elements' crystals and O₂ and N₂ molecules, with no correction. The quench is many orders of magnitude faster than any real melt's, and the glass has no hydrogen or pores, so a deposited film may be denser or lighter. This composition may crystallise or unmix when it is really melted.", "check_against_measurements": "None of these values has been checked against measurements.", "atoms_in_the_cell": {"O": 53, "Si": 22, "Ta": 2, "Ti": 2}, "shows_crystalline_order": false, "formation_energy_ev_per_atom": -2.963, "r2scan_gap_ev": 3.855, "hse06_gap_ev": 5.163, "relaxation": {"converged": true, "steps": 8, "energy_change_ev": -0.123, "largest_force_left_ev_per_angstrom": 0.029}, "structure_from_the_learned_potential": {"cubic_cell_side_angstrom": 10.737, "positions_angstrom": {"O": [[7.729, 8.413, 4.447], [0.494, 5.165, 2.724], [6.229, 10.441, 10.569], [7.468, 8.935, 1.839], [0.326, 1.111, 6.844], [5.877, 4.204, 6.411], [10.7, 0.553, 4.158], [1.899, 2.101, 5.098], [6.671, 1.498, 1.738], [7.072, 4.092, 1.589], [5.023, 2.04, 10.478], [4.479, 3.92, 8.666], [6.166, 5.949, 8.274], [0.279, 0.737, 9.372], [3.081, 6.774, 10.51], [1.324, 8.706, 10.582], [2.912, 4.274, 0.307], [8.799, 1.833, 8.082], [6.852, 8.026, 9.544], [6.807, 6.584, 2.695], [4.372, 0.326, 1.647], [1.513, 8.94, 5.972], [2.603, 4.441, 4.281], [9.962, 7.808, 5.603], [4.511, 2.614, 4.911], [8.617, 10.004, 6.452], [2.01, 0.056, 2.55], [8.88, 4.783, 3.589], [8.726, 6.305, 9.102], [9.76, 4.025, 9.299], [7.31, 2.909, 4.673], [8.911, 2.44, 2.6], [2.06, 7.744, 8.289], [8.368, 2.403, 10.71], [10.451, 10.518, 1.504], [1.458, 6.728, 4.583], [0.516, 8.888, 3.502], [9.449, 5.313, 0.842], [8.715, 10.357, 9.58], [9.318, 7.148, 2.725], [5.557, 4.615, 3.714], [9.969, 2.814, 5.068], [3.08, 2.418, 2.714], [2.25, 2.339, 8.453], [5.012, 5.53, 1.191], [0.548, 6.194, 9.868], [10.686, 9.299, 8.181], [2.281, 10.448, 7.947], [2.473, 1.565, 0.314], [9.372, 8.4, 0.098], [7.739, 7.599, 7.016], [7.113, 3.624, 8.737], [2.793, 6.171, 2.308]], "Si": [[1.46, 9.066, 7.579], [9.812, 5.503, 9.993], [0.36, 1.663, 5.258], [3.045, 2.889, 4.257], [9.703, 5.607, 2.429], [1.729, 7.309, 9.826], [5.839, 3.575, 4.938], [5.897, 4.392, 8.018], [8.779, 3.221, 4.028], [0.652, 8.082, 4.889], [2.957, 1.088, 1.788], [1.36, 1.037, 8.189], [8.513, 2.971, 9.191], [6.127, 5.193, 2.306], [1.842, 5.618, 3.49], [3.447, 5.702, 0.911], [7.392, 6.965, 8.472], [7.832, 7.808, 2.931], [7.775, 2.629, 1.443], [5.592, 0.852, 0.725], [0.514, 10.38, 2.929], [8.498, 8.468, 5.882]], "Ta": [[3.425, 2.879, 9.909], [10.508, 9.802, 10.482]], "Ti": [[7.572, 9.178, 10.725], [9.374, 0.119, 7.897]]}}, "structure_relaxed_by_dft": {"cubic_cell_side_angstrom": 10.737, "positions_angstrom": {"O": [[7.74, 8.435, 4.46], [0.501, 5.195, 2.733], [6.247, 10.452, 10.579], [7.486, 8.92, 1.83], [0.33, 1.109, 6.821], [5.898, 4.231, 6.411], [10.675, 0.511, 4.166], [1.878, 2.089, 5.04], [6.587, 1.539, 1.742], [7.073, 4.105, 1.611], [4.99, 2.019, 10.436], [4.501, 3.939, 8.677], [6.16, 5.984, 8.276], [0.231, 0.753, 9.326], [3.11, 6.773, 10.491], [1.32, 8.667, 10.56], [2.923, 4.285, 0.301], [8.766, 1.836, 8.085], [6.881, 8.047, 9.541], [6.817, 6.591, 2.728], [4.335, 0.295, 1.588], [1.495, 8.958, 5.989], [2.587, 4.437, 4.27], [9.978, 7.8, 5.585], [4.492, 2.643, 4.948], [8.654, 9.989, 6.5], [2.013, 0.098, 2.591], [8.879, 4.759, 3.57], [8.73, 6.29, 9.121], [9.772, 4.007, 9.326], [7.286, 2.922, 4.663], [8.869, 2.406, 2.589], [2.068, 7.722, 8.269], [8.309, 2.387, 10.703], [10.472, 10.491, 1.506], [1.502, 6.738, 4.605], [0.562, 8.869, 3.492], [9.461, 5.334, 0.851], [8.722, 10.348, 9.589], [9.323, 7.149, 2.751], [5.53, 4.621, 3.715], [9.95, 2.791, 5.034], [3.147, 2.422, 2.71], [2.256, 2.32, 8.445], [5.032, 5.545, 1.187], [0.567, 6.167, 9.863], [10.683, 9.268, 8.237], [2.258, 10.434, 7.967], [2.465, 1.61, 0.326], [9.371, 8.391, 0.094], [7.781, 7.589, 7.02], [7.131, 3.663, 8.733], [2.804, 6.173, 2.301]], "Si": [[1.444, 9.056, 7.595], [9.824, 5.495, 10.002], [0.345, 1.646, 5.237], [3.048, 2.893, 4.249], [9.709, 5.612, 2.441], [1.75, 7.282, 9.8], [5.823, 3.593, 4.94], [5.904, 4.421, 8.015], [8.751, 3.201, 4.007], [0.674, 8.084, 4.898], [2.954, 1.104, 1.785], [1.351, 1.026, 8.178], [8.509, 2.979, 9.203], [6.129, 5.208, 2.327], [1.853, 5.636, 3.49], [3.466, 5.706, 0.908], [7.418, 6.966, 8.468], [7.841, 7.818, 2.95], [7.73, 2.631, 1.446], [5.562, 0.851, 0.708], [0.521, 10.37, 2.929], [8.525, 8.468, 5.888]], "Ta": [[3.416, 2.887, 9.885], [10.516, 9.754, 10.473]], "Ti": [[7.553, 9.183, 10.725], [9.365, 0.134, 7.945]]}}, "run_times": ["a learned potential's quench at 7 K/ps in LAMMPS, 4 melts to a run, 4 runs (401 atoms): 3,520 to 3,605 s each on 4 vCPUs (AMD EPYC).", "a learned potential's quench of 6 small cells in LAMMPS (80 atoms): 191 s on 4 vCPUs (AMD EPYC).", "r²SCAN relaxation, 6 runs (79 to 80 atoms): 71 to 114 s each on 16 vCPUs (Intel Xeon).", "r²SCAN single point, 6 runs (79 to 80 atoms): 8 to 13 s each on 16 vCPUs (Intel Xeon).", "HSE06 single point, 6 runs (79 to 80 atoms): 19 to 44 s each on 16 vCPUs (Intel Xeon)."]}